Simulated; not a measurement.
{"material": "R-3m TlErS₂(0001) on Ibam Ba₂ZnSb₂(110)", "family": "junctions of semiconductors and insulators", "design": {"substrate": "Ba2ZnSb2", "film": "TlErS2", "fit": 1}, "method": "One abrupt interface between two stoichiometric slabs in vacuum, at 0 K, with the film strained to the substrate. Indices are on the axes of each space group's standard setting. Each crystal was relaxed beforehand in r²SCAN+rVV10 in VASP. The learned potential PET-MAD ranked its faces and endings, and with D3 chose the arrangement, and but for magnetic metals and some other magnets set the film's thinning and inner displacements and each slab's far face, which DFT holds as they are. r²SCAN+rVV10 in our DFT code (PAW, 480 eV, dipole correction) relaxed up to 6 Å on each side of the interface, and the same atoms of each slab alone, for up to three pairs of endings. The values are those of the pair with the highest work of separation less the cost of its two cuts, which is the potential's less what the bare slabs gain in DFT. Band edges are those of the unstrained bulk crystals in HSE06, plus any spin–orbit shift from r²SCAN in VASP, lined up by the atoms' potentials in each slab's middle, and followed to the interface along any field there.", "check_against_measurements": {"summary": "The valence offsets were compared with published measurements on 103 pairs, whatever face was measured, and the conduction offsets on 40, many of them derived from measured gaps. They were 0.91 and 0.93 eV off (root mean square). Half of the valence offsets were within 0.38 eV, but 19 missed by over 1 eV, and the worst by 3.9 eV. Sorted afterwards, those with a face that is said to be made neutral by a partly filled plane, or with a warning of a field, did no better than predicting no change, and those with a gap of over 6 eV were about 1.2 eV off. The work and the dipole are unchecked. About a fifth of the library was added after this comparison: most of its magnets, ordered alloys and semimetals, every crystal of over 24 atoms, and those with Pr, Nd or a noble gas.", "properties": {"valence offset": {"bar": "missed, with a mean error in a change of 0.92 eV, against a bar of 0.35 and 1.76 for predicting no change", "least_change_taken_as_resolved": "0.95 eV"}, "conduction offset": {"bar": "missed, with a mean error in a change of 0.70 eV, against a bar of 0.35 and 1.42 for predicting no change", "least_change_taken_as_resolved": "0.95 eV"}}}, "known_limit": "Where our DFT code holds a lanthanide's 4f shell in the core, it uses pslibrary's PAW files with an added f projector. That projector was set by agreement with VASP, so a repeat in VASP isn't wholly independent. Our DFT code often warns that a k-mesh, which is shifted off Γ, lacks the crystal's symmetry. For 107 bulk crystals with that warning, the HSE06 gaps were within 0.1 eV of VASP's. Its effect on the slabs is untested.", "warnings": ["The 4f electrons of Er are held in the core, as for a trivalent atom, by pslibrary's PAW files with an added f projector that was set by agreement with VASP.", "Nothing tests how far the two crystals would react in time, or whether this interface could be grown. Other faces, endings or oxygen contents can give very different values."], "caution": "Some of these results are doubtful; see the notes after them.", "substrate": {"formula": "Ba2ZnSb2", "space_group": "Ibam", "lattice_lengths_A": [7.205, 14.174, 6.968], "face": "(110)", "cells_in_the_ending": 1, "outer_planes_before_relaxing": "Ba, Sb at 0.8 Å, Ba at 1.8 Å, Sb at 2.2 Å", "on_the_relaxed_bare_face": "each element's outermost atom lies at a depth of 0.0 Å for Ba, 0.5 Å for Sb and 2.6 Å for Zn", "hse06_gap_eV": 0.62, "r2scan_rvv10_gap_without_spin_orbit_coupling_eV": 0.56, "spin_orbit_coupling_included": true, "bare_ionisation_energy_eV": 2.6, "bare_electron_affinity_eV": 1.99}, "film": {"formula": "TlErS2", "space_group": "R-3m", "lattice_lengths_A": [3.945, 3.945, 22.409], "face": "(0001)", "cells_in_the_ending": 2, "outer_planes_before_relaxing": "Tl, S₂ at 2.3 Å", "on_the_relaxed_bare_face": "each element's outermost atom lies at a depth of 0.0 Å for Tl, 1.8 Å for S and 3.3 Å for Er", "note": "The lattice lengths are the unstrained crystal's, and the bare levels the strained film's.", "hse06_gap_eV": 1.81, "r2scan_rvv10_gap_without_spin_orbit_coupling_eV": 1.59, "spin_orbit_coupling_included": true, "bare_ionisation_energy_eV": 4.2, "bare_electron_affinity_eV": 2.39}, "fit": "8 cells of TlErS₂(0001) on 2 of Ba₂ZnSb₂(110), with [1-100] along [001], in 110.8 Å² and 176 atoms; the film is strained by +2.0% and +0.8% in the plane and −0.9% along its normal", "values": {"valence_offset_eV": -1.11, "conduction_offset_eV": 0.08, "work_of_separation_J_per_m2": 0.67, "shortest_distance_across_A": 3.16, "interface_dipole_eV": 0.48, "alignment": "between types I and II, as the two conduction edges are nearly level"}, "standard_errors": {}, "definitions": {"valence_offset_eV": "The film's valence edge less the substrate's.", "conduction_offset_eV": "The film's conduction edge less the substrate's.", "work_of_separation_J_per_m2": "The energy to part the interface into two relaxed slabs, with the film still strained.", "shortest_distance_across_A": "The shortest distance between an atom of the substrate and one of the film.", "interface_dipole_eV": "How far joining raises the film's levels against the substrate's, from where a common vacuum level puts them."}, "search": ["the learned potential PET-MAD, with D3's dispersion, relaxed 32 placings, and has a work of separation of 0.70 J/m² for this one", "Ba₂ZnSb₂ ends, before relaxing and in one cell of its face, in Ba, Sb at 0.8 Å, Ba at 1.8 Å, Sb at 2.2 Å", "TlErS₂(0001) is made neutral by a partly filled outer plane, and ends, before relaxing and in 2 cells of its face, in Tl, S₂ at 2.3 Å", "the potential has no spin, and was given Y in place of Er"], "other_endings": [], "bonding": "shortest distance across 3.16 Å (S–Ba, the film's atom first); contacts within 1.17 times their covalent radii and 0.7 Å of both atoms' shortest: S–Ba 3.6 per nm² at 3.16–3.26 Å, Tl–Sb 1.8 per nm² at 3.29–3.32 Å, Tl–Ba 1.8 per nm² at 3.31–3.34 Å", "structure": {"cell_A": [[6.968, 0.0, 0.0], [0.0, 15.9, 0.0], [0.0, 0.0, 60.48]], "symbols": "Ba Sb Ba Sb Zn Zn Sb Ba Sb Ba Ba Sb Ba Sb Zn Zn Sb Ba Sb Ba Ba Sb Ba Sb Zn Zn Sb Ba Sb Ba Ba Sb Ba Sb Zn Zn Sb Ba Sb Ba Ba Sb Ba Sb Zn Zn Sb Ba Sb Ba Ba Sb Ba Sb Zn Zn Sb Ba Sb Ba Ba Sb Ba Sb Zn Zn Sb Ba Sb Ba Ba Sb Ba Sb Zn Zn Sb Ba Sb Ba Tl S S Er Er S S Tl Tl S S Er Er S S Tl Tl S S Er Er S S Tl Tl S S Er Er S S Tl Tl S S Er Er S S Tl Tl S S Er Er S S Tl Tl S S Er Er S S Tl Tl S S Er Er S S Tl Tl S S Er Er S S Tl Tl S S Er Er S S Tl Tl S S Er Er S S Tl Tl S S Er Er S S Tl", "substrate_atoms": 80, "positions_from_the_learned_potential_A": [[6.97, 1.15, 6.59], [3.48, 1.13, 7.15], [3.48, 4.51, 8.22], [6.97, 3.84, 8.56], [1.8, 1.83, 9.22], [5.16, 1.83, 9.22], [3.48, 7.71, 9.76], [6.97, 7.02, 10.12], [3.48, 2.56, 11.22], [6.97, 2.6, 11.94], [3.48, 5.77, 12.79], [6.97, 5.8, 13.55], [3.48, 1.28, 14.55], [6.97, 0.65, 14.97], [5.23, 6.53, 15.58], [1.74, 6.53, 15.58], [3.48, 4.46, 16.19], [0.0, 3.83, 16.61], [6.97, 7.25, 17.61], [3.48, 7.29, 18.37], [3.48, 2.51, 19.22], [6.97, 2.54, 19.97], [6.97, 5.96, 20.97], [3.48, 5.33, 21.39], [5.23, 3.26, 22.0], [1.74, 3.26, 22.0], [3.48, 1.2, 22.61], [0.0, 0.57, 23.03], [6.97, 3.99, 24.03], [3.48, 4.02, 24.79], [0.0, 7.19, 25.64], [3.48, 7.27, 26.37], [0.02, 2.7, 27.42], [3.5, 2.05, 27.79], [5.18, 0.05, 28.5], [1.82, 0.05, 28.5], [0.01, 5.91, 29.1], [3.52, 5.21, 29.09], [0.03, 0.72, 30.41], [3.61, 0.31, 31.75], [3.48, 9.1, 6.59], [6.97, 9.08, 7.15], [6.97, 12.46, 8.22], [3.48, 11.79, 8.56], [5.28, 9.78, 9.22], [1.68, 9.78, 9.22], [6.97, 15.66, 9.76], [3.48, 14.97, 10.12], [6.97, 10.51, 11.22], [3.48, 10.55, 11.94], [0.0, 13.72, 12.79], [3.48, 13.75, 13.55], [6.97, 9.23, 14.55], [3.48, 8.6, 14.97], [1.74, 14.48, 15.58], [5.23, 14.48, 15.58], [6.97, 12.41, 16.19], [3.48, 11.78, 16.61], [3.48, 15.2, 17.61], [6.97, 15.24, 18.37], [0.0, 10.46, 19.22], [3.48, 10.49, 19.97], [3.48, 13.91, 20.97], [6.97, 13.28, 21.39], [1.74, 11.21, 22.0], [5.23, 11.21, 22.0], [6.97, 9.15, 22.61], [3.48, 8.52, 23.03], [3.48, 11.94, 24.03], [6.97, 11.97, 24.79], [3.48, 15.14, 25.64], [0.0, 15.23, 26.37], [3.47, 10.64, 27.43], [6.95, 10.0, 27.85], [1.69, 7.97, 28.48], [5.26, 7.97, 28.48], [3.48, 13.85, 29.06], [6.96, 13.2, 29.06], [3.44, 8.64, 30.41], [6.85, 8.62, 31.6], [0.55, 1.77, 53.89], [2.71, 1.77, 51.97], [6.29, 15.68, 52.04], [5.05, 1.76, 50.56], [1.6, 15.68, 50.47], [0.37, 1.77, 49.01], [3.94, 15.68, 49.03], [6.21, 15.68, 46.79], [2.73, 1.77, 46.79], [1.57, 15.68, 44.55], [5.05, 1.77, 44.55], [3.89, 15.68, 43.09], [0.4, 1.77, 43.09], [6.21, 15.68, 41.64], [2.72, 1.77, 41.64], [5.05, 1.77, 39.39], [1.57, 15.68, 39.39], [0.37, 1.77, 37.13], [3.87, 15.67, 37.12], [2.7, 1.8, 35.67], [6.18, 15.71, 35.64], [4.98, 1.79, 34.15], [1.57, 15.68, 34.14], [6.5, 3.64, 31.79], [0.55, 5.74, 53.89], [2.71, 5.74, 51.97], [6.29, 3.75, 52.04], [5.05, 5.74, 50.56], [1.6, 3.75, 50.47], [0.37, 5.74, 49.01], [3.94, 3.76, 49.03], [6.21, 3.75, 46.79], [2.73, 5.74, 46.79], [1.57, 3.75, 44.55], [5.05, 5.74, 44.55], [3.89, 3.75, 43.09], [0.4, 5.74, 43.09], [6.21, 3.75, 41.64], [2.72, 5.74, 41.64], [5.05, 5.74, 39.39], [1.57, 3.75, 39.39], [0.35, 5.74, 37.18], [3.88, 3.74, 37.18], [2.69, 5.72, 35.75], [6.18, 3.76, 35.63], [4.98, 5.78, 34.21], [1.53, 3.77, 34.2], [2.84, 5.97, 32.27], [0.55, 9.72, 53.89], [2.71, 9.72, 51.97], [6.29, 7.73, 52.04], [5.05, 9.71, 50.56], [1.6, 7.73, 50.47], [0.37, 9.72, 49.01], [3.94, 7.73, 49.03], [6.21, 7.73, 46.79], [2.73, 9.72, 46.79], [1.57, 7.73, 44.55], [5.05, 9.72, 44.55], [3.89, 7.73, 43.09], [0.4, 9.72, 43.09], [6.21, 7.73, 41.64], [2.72, 9.72, 41.64], [5.05, 9.72, 39.39], [1.57, 7.73, 39.39], [0.44, 9.74, 37.07], [3.86, 7.76, 37.15], [2.75, 9.71, 35.56], [6.17, 7.73, 35.69], [5.1, 9.69, 34.09], [1.52, 7.66, 34.14], [3.77, 11.59, 31.82], [0.55, 13.69, 53.89], [2.71, 13.69, 51.97], [6.29, 11.7, 52.04], [5.05, 13.69, 50.56], [1.6, 11.7, 50.47], [0.37, 13.69, 49.01], [3.94, 11.7, 49.03], [6.21, 11.7, 46.79], [2.73, 13.69, 46.79], [1.57, 11.7, 44.55], [5.05, 13.69, 44.55], [3.89, 11.7, 43.09], [0.4, 13.69, 43.09], [6.21, 11.7, 41.64], [2.72, 13.69, 41.64], [5.05, 13.69, 39.39], [1.57, 11.7, 39.39], [0.4, 13.68, 37.06], [3.93, 11.68, 37.05], [2.74, 13.67, 35.63], [6.23, 11.69, 35.55], [5.03, 13.78, 34.06], [1.6, 11.68, 34.07], [0.36, 13.92, 32.31]], "relaxed_positions_A": [[6.97, 1.15, 6.59], [3.48, 1.13, 7.15], [3.48, 4.51, 8.22], [6.97, 3.84, 8.56], [1.8, 1.83, 9.22], [5.16, 1.83, 9.22], [3.48, 7.71, 9.76], [6.97, 7.02, 10.12], [3.48, 2.56, 11.22], [6.97, 2.6, 11.94], [3.48, 5.77, 12.79], [6.97, 5.8, 13.55], [3.48, 1.28, 14.55], [6.97, 0.65, 14.97], [5.23, 6.53, 15.58], [1.74, 6.53, 15.58], [3.48, 4.46, 16.19], [0.0, 3.83, 16.61], [6.97, 7.25, 17.61], [3.48, 7.29, 18.37], [3.48, 2.51, 19.22], [6.97, 2.54, 19.97], [6.97, 5.96, 20.97], [3.48, 5.33, 21.39], [5.23, 3.26, 22.0], [1.74, 3.26, 22.0], [3.48, 1.2, 22.61], [0.0, 0.57, 23.03], [6.97, 3.99, 24.03], [3.48, 4.02, 24.79], [0.0, 7.19, 25.64], [3.48, 7.27, 26.35], [0.02, 2.68, 27.44], [3.5, 2.07, 27.87], [5.18, 0.05, 28.5], [1.82, 0.04, 28.51], [0.0, 5.91, 29.1], [3.52, 5.26, 29.1], [0.02, 0.71, 30.42], [3.58, 0.34, 31.71], [3.48, 9.1, 6.59], [6.97, 9.08, 7.15], [6.97, 12.46, 8.22], [3.48, 11.79, 8.56], [5.28, 9.78, 9.22], [1.68, 9.78, 9.22], [6.97, 15.66, 9.76], [3.48, 14.97, 10.12], [6.97, 10.51, 11.22], [3.48, 10.55, 11.94], [0.0, 13.72, 12.79], [3.48, 13.75, 13.55], [6.97, 9.23, 14.55], [3.48, 8.6, 14.97], [1.74, 14.48, 15.58], [5.23, 14.48, 15.58], [6.97, 12.41, 16.19], [3.48, 11.78, 16.61], [3.48, 15.2, 17.61], [6.97, 15.24, 18.37], [0.0, 10.46, 19.22], [3.48, 10.49, 19.97], [3.48, 13.91, 20.97], [6.97, 13.28, 21.39], [1.74, 11.21, 22.0], [5.23, 11.21, 22.0], [6.97, 9.15, 22.61], [3.48, 8.52, 23.03], [3.48, 11.94, 24.03], [6.97, 11.97, 24.79], [3.48, 15.14, 25.64], [0.0, 15.24, 26.34], [3.47, 10.62, 27.44], [6.95, 10.02, 27.89], [1.68, 7.97, 28.5], [5.26, 7.98, 28.49], [3.49, 13.82, 29.05], [6.96, 13.24, 29.07], [3.44, 8.64, 30.42], [6.85, 8.64, 31.58], [0.56, 1.75, 53.83], [2.72, 1.75, 51.9], [6.3, 15.66, 51.97], [5.06, 1.75, 50.5], [1.61, 15.66, 50.4], [0.38, 1.75, 48.94], [3.95, 15.66, 48.97], [6.22, 15.66, 46.73], [2.74, 1.75, 46.73], [1.58, 15.66, 44.48], [5.06, 1.75, 44.48], [3.9, 15.66, 43.03], [0.41, 1.75, 43.03], [6.21, 15.66, 41.57], [2.73, 1.75, 41.57], [5.06, 1.75, 39.33], [1.57, 15.66, 39.33], [0.37, 1.75, 37.08], [3.88, 15.66, 37.08], [2.7, 1.78, 35.64], [6.18, 15.7, 35.62], [4.98, 1.76, 34.17], [1.57, 15.64, 34.16], [6.45, 3.67, 31.81], [0.56, 5.73, 53.83], [2.72, 5.73, 51.9], [6.3, 3.74, 51.97], [5.06, 5.72, 50.5], [1.61, 3.74, 50.4], [0.38, 5.72, 48.94], [3.95, 3.74, 48.97], [6.22, 3.74, 46.73], [2.74, 5.72, 46.73], [1.58, 3.74, 44.48], [5.06, 5.72, 44.48], [3.9, 3.74, 43.03], [0.41, 5.72, 43.03], [6.21, 3.74, 41.57], [2.73, 5.72, 41.57], [5.06, 5.72, 39.33], [1.57, 3.74, 39.33], [0.37, 5.72, 37.11], [3.87, 3.72, 37.11], [2.7, 5.7, 35.71], [6.18, 3.74, 35.6], [5.0, 5.77, 34.21], [1.52, 3.73, 34.21], [2.84, 5.98, 32.26], [0.56, 9.7, 53.83], [2.72, 9.7, 51.9], [6.3, 7.71, 51.97], [5.06, 9.7, 50.5], [1.61, 7.71, 50.4], [0.38, 9.7, 48.94], [3.95, 7.71, 48.97], [6.22, 7.71, 46.73], [2.74, 9.7, 46.73], [1.58, 7.71, 44.48], [5.06, 9.7, 44.48], [3.9, 7.71, 43.03], [0.41, 9.7, 43.03], [6.21, 7.71, 41.57], [2.73, 9.7, 41.57], [5.06, 9.7, 39.33], [1.57, 7.71, 39.33], [0.45, 9.71, 37.03], [3.87, 7.73, 37.09], [2.77, 9.69, 35.55], [6.18, 7.71, 35.66], [5.11, 9.68, 34.12], [1.52, 7.66, 34.16], [3.8, 11.63, 31.86], [0.56, 13.68, 53.83], [2.72, 13.68, 51.9], [6.3, 11.69, 51.97], [5.06, 13.67, 50.5], [1.61, 11.69, 50.4], [0.38, 13.67, 48.94], [3.95, 11.69, 48.97], [6.22, 11.69, 46.73], [2.74, 13.67, 46.73], [1.58, 11.69, 44.48], [5.06, 13.67, 44.48], [3.9, 11.69, 43.03], [0.41, 13.67, 43.03], [6.21, 11.69, 41.57], [2.73, 13.67, 41.57], [5.06, 13.67, 39.33], [1.57, 11.69, 39.33], [0.41, 13.67, 37.03], [3.93, 11.67, 37.02], [2.73, 13.65, 35.63], [6.24, 11.67, 35.56], [5.03, 13.75, 34.12], [1.61, 11.66, 34.12], [0.32, 13.88, 32.32]], "largest_force_eV_per_A": 0.054}, "notes_on_the_results": {"warnings": ["TlErS₂'s bare levels, and so the dipole, are those of its partly filled plane, and may be far from a real surface's. So may the line-up, where the crystals hardly bond.", "The joined cell has rearranged, moving an atom of Tl in TlErS₂ by 3.9 Å, and another search could end elsewhere."]}, "run_times": ["structure search with the learned potential PET-MAD and D3 (176 atoms): 365 s on 16 vCPUs (AMD EPYC).", "r²SCAN+rVV10 potentials and edges of a bulk crystal in our DFT code, 2 runs (4 to 10 atoms): 5 to 10 s each on 16 vCPUs (AMD EPYC).", "HSE06 band edges of a bulk crystal in our DFT code (10 atoms): 20 s on 16 vCPUs (AMD EPYC).", "HSE06 band edges of a bulk crystal in our DFT code (4 atoms): 23 s on 16 vCPUs (AMD EPYC).", "r²SCAN+rVV10 relaxation of a slab in our DFT code, 3 runs (80 to 176 atoms): 88 to 437 s each on 16 vCPUs (AMD EPYC).", "r²SCAN+rVV10 single point of a slab in our DFT code, 3 runs (80 to 176 atoms): 125 to 874 s each on 16 vCPUs (Intel Xeon)."]}